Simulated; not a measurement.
{"material": "I4₁md NbP(001) on Cmce LaOS(111)", "family": "metals on semiconductors and insulators", "design": {"substrate": "LaOS", "film": "NbP", "fit": 1}, "method": "One abrupt interface between two stoichiometric slabs in vacuum, at 0 K, with the film strained to the substrate. The bulk runs that line the slabs up are on that build too, but HSE06's edges are from an earlier one, and keep the places that they have there against the middle of r²SCAN+rVV10's gap. Indices are on the axes of each space group's standard setting. Each crystal was relaxed beforehand in r²SCAN+rVV10 in VASP. The learned potential PET-MAD ranked its faces and endings, and with D3 chose the arrangement, and but for magnetic metals and some other magnets set the film's thinning and inner displacements and each slab's far face, which DFT holds as they are. On earlier builds of our DFT code (PAW, 480 eV, dipole correction), r²SCAN+rVV10 first relaxed up to 6 Å on each side of the interface, and the same atoms of each slab alone, for up to three pairs of endings. The reported pair is the one that then had the highest work of separation less the cost of its two cuts, which is the potential's less what the bare slabs gain in DFT. The (001) of NbP is cut with its metal outermost. Wherever its bare slab's outer plane isn't yet wholly of P, the method starts that slab again with its outer bilayer slid and turned over, so that each Nb lies over an atom of P in the next bilayer, and each P over one of Nb. The film is then joined to the substrate again. PET-MAD, with D3, tries 48 placings of the two relaxed slabs as rigid bodies, and r²SCAN+rVV10 relaxes the best. That cell ends 1.20 J/m² above the first, so the first is reported. In the reported joined cell, NbP's outer plane is still wholly of Nb. The other bare slab is the search's own, and may not be its lowest. Band edges are those of the unstrained bulk crystals in HSE06, plus any spin–orbit shift, lined up by the atoms' potentials in each slab's middle, and followed to the interface along any field there. The spin–orbit shifts of LaOS are from r²SCAN in VASP.", "check_against_measurements": {"summary": "The barriers were compared with published measurements on 249 pairs, whatever face was measured and with a pair's two barriers related by its measured gap, and were 0.45 eV off for electrons and 0.53 for holes (root mean square), with the largest misses on wide gaps. Their differences between two substrates under one metal beat predicting none, though for electrons only narrowly without the gaps of over 5 eV, but those between two metals on one substrate didn't: they were 0.44 eV off against 0.38, though 70% of those measured at 0.2 eV or more had the right sign. The works were compared with those of 62 pairs, mostly from liquid drops on ceramics or glass and then raised by 28% (the median by which the solid metals' calculated surface energies exceed their liquids' measured surface tensions), and were 0.76 J/m² too high on average, most of all on nitrides, SiC and diamond, and their differences were worse than predicting none (1.04 against 0.54 J/m²). The dipole is unchecked. Where two metals' barriers were calculated to differ by 0.65 eV or more, the measured difference was typically a third of that, so a ranking of metals is the calculation's, and may not hold in real contacts. The 25 electron barriers that were calculated at 0.6 eV or less, with 1.5 eV or more for holes, were 0.5 eV too low on average. About a fifth of the library was added after this comparison: most of its magnets, ordered alloys and semimetals, every crystal of over 24 atoms, and those with Pr, Nd or a noble gas. Eleven electron barriers with those metals, seven of them Cr's, were then 0.77 eV off, or 0.43 without Cr on BN, which was 2.2 eV too low. Three more were stopped unfinished.", "properties": {"electron barrier": {"bar": "missed, with an error in a change of substrate of 0.63 eV, against a bar of 0.40 and 1.31 for predicting no change", "least_change_taken_as_resolved": "0.65 eV"}, "hole barrier": {"bar": "missed, with an error in a change of substrate of 0.80 eV, against a bar of 0.40 and 1.71 for predicting no change", "least_change_taken_as_resolved": "0.8 eV"}}, "failed": {"a barrier's change between two metals on one substrate": "an error of 0.44 eV, against a bar of 0.40 and 0.38 for predicting no change", "work of separation": "an error in a change of 1.04 J/m², against a bar of 0.45 and 0.54 for predicting no change"}}, "known_limit": "Against measurements of liquid metals on crystals with a gap, this method's works of separation did worse than predicting no change. They are those of ideal, clean faces, and can be many times the measured ones, above all on diamond, SiC and nitrides. Our DFT code often warns that a k-mesh, which is shifted off Γ, lacks the crystal's symmetry. For 107 bulk crystals with that warning, the HSE06 gaps were within 0.1 eV of VASP's. Its effect on the slabs is untested.", "warnings": ["Nothing tests how far the two crystals would react in time, or whether this interface could be grown. Other faces, endings or oxygen contents can give very different values."], "caution": "Some of these results are doubtful; see the notes after them.", "substrate": {"formula": "LaOS", "space_group": "Cmce", "lattice_lengths_A": [13.189, 5.927, 5.923], "face": "(111)", "cells_in_the_ending": 1, "outer_planes_before_relaxing": "La₂, O₂S at 0.4 Å, S₂ at 1.4 Å, O₂S at 2.4 Å", "on_the_relaxed_bare_face": "each element's outermost atom lies at a depth of 0.0 Å for S, 0.6 Å for La and 0.8 Å for O", "hse06_gap_eV": 2.51, "r2scan_rvv10_gap_without_spin_orbit_coupling_eV": 1.83, "spin_orbit_coupling_included": true, "bare_ionisation_energy_eV": 3.65, "bare_electron_affinity_eV": 1.13}, "film": {"formula": "NbP", "space_group": "I4_1md", "lattice_lengths_A": [3.334, 3.334, 11.399], "face": "(001)", "cells_in_the_ending": 1, "outer_planes_before_relaxing": "Nb, P at 0.9 Å, Nb at 2.8 Å", "on_the_relaxed_bare_face": "each element's outermost atom lies at a depth of 0.0 Å for P and 0.9 Å for Nb", "note": "The lattice lengths are the unstrained crystal's, and the bare levels the strained film's.", "bare_work_function_eV": 4.6}, "fit": "11 cells of NbP(001) on 2 of LaOS(111), with [1-20] along [1-10], in 116.0 Å² and 230 atoms; the film is strained by −1.0% and −4.2% in the plane and +2.5% along its normal", "values": {"electron_barrier_eV": 1.37, "hole_barrier_eV": 1.14, "work_of_separation_J_per_m2": 1.79, "shortest_distance_across_A": 1.88, "interface_dipole_eV": 2.1}, "standard_errors": {}, "definitions": {"electron_barrier_eV": "The substrate's conduction edge less the Fermi level.", "hole_barrier_eV": "The Fermi level less the substrate's valence edge.", "work_of_separation_J_per_m2": "The energy to part the interface into two relaxed slabs, with the film still strained.", "shortest_distance_across_A": "The shortest distance between an atom of the substrate and one of the film.", "interface_dipole_eV": "How far joining raises the film's levels against the substrate's, from where a common vacuum level puts them."}, "search": ["the learned potential PET-MAD, with D3's dispersion, relaxed 32 placings, and has a work of separation of 3.11 J/m² for this one, against its own bare slabs", "LaOS ends, before relaxing and in one cell of its face, in La₂, O₂S at 0.4 Å, S₂ at 1.4 Å, O₂S at 2.4 Å", "NbP ends, before relaxing and in one cell of its face, in Nb, P at 0.9 Å, Nb at 2.8 Å"], "other_endings": [], "bonding": "shortest distance across 1.88 Å (Nb–O, the film's atom first); contacts within 1.17 times their covalent radii and 0.7 Å of both atoms' shortest: Nb–O 6.0 per nm² at 1.88–2.21 Å, Nb–S 6.9 per nm² at 2.44–2.69 Å", "structure": {"cell_A": [[7.23, 0.0, 0.0], [2.37, 16.038, 0.0], [0.0, 0.0, 48.0]], "symbols": "La La O S O S S O S O La La La La O S O S S O S O La La La La O S O S S O S O La La La La O S O S S O S O La La La La O S O S S O S O La La La La O S O S S O S O La La La La O S O S S O S O La La La La O S O S S O S O La La La La O S O S S O S O La La La La O S O S S O S O La La P Nb P Nb P Nb P Nb P Nb P Nb P Nb P Nb P Nb P Nb P Nb P Nb P Nb P Nb P Nb P Nb P Nb P Nb P Nb P Nb P Nb P Nb P Nb P Nb P Nb P Nb P Nb P Nb P Nb P Nb P Nb P Nb P Nb P Nb P Nb P Nb P Nb P Nb P Nb P Nb P Nb P Nb P Nb P Nb P Nb P Nb P Nb P Nb P Nb P Nb P Nb P Nb P Nb P Nb P Nb", "substrate_atoms": 120, "positions_from_the_learned_potential_A": [[4.3, 5.78, 7.57], [5.53, 1.61, 7.58], [2.69, 7.4, 7.8], [1.04, 0.34, 6.99], [4.1, 3.44, 7.75], [7.55, 3.4, 8.73], [6.94, 5.41, 8.74], [3.56, 5.48, 9.7], [1.12, 0.36, 9.09], [4.75, 1.43, 9.74], [3.12, 3.15, 9.91], [1.87, 7.13, 9.99], [6.47, 1.98, 11.31], [5.27, 5.97, 11.32], [4.77, 3.67, 11.61], [0.86, 4.64, 11.62], [3.6, 7.65, 11.66], [7.47, 7.75, 12.62], [2.07, 1.73, 12.62], [5.97, 1.84, 13.6], [1.46, 4.83, 13.62], [4.78, 5.81, 13.64], [3.09, 7.51, 13.98], [4.31, 3.5, 13.98], [6.45, 6.34, 15.26], [0.44, 2.33, 15.26], [7.19, 0.02, 15.6], [3.28, 1.0, 15.62], [6.0, 3.99, 15.64], [2.67, 4.1, 16.62], [2.07, 6.1, 16.62], [5.97, 6.22, 17.59], [3.89, 1.19, 17.61], [7.21, 2.17, 17.64], [5.52, 3.87, 17.97], [4.31, 7.88, 17.97], [1.65, 2.69, 19.26], [7.67, 6.7, 19.26], [7.19, 4.39, 19.59], [3.28, 5.38, 19.61], [1.2, 0.34, 19.63], [5.1, 0.46, 20.61], [4.5, 2.46, 20.61], [1.29, 2.63, 21.63], [3.88, 5.54, 21.65], [7.32, 6.55, 21.65], [0.71, 0.22, 21.93], [6.71, 4.24, 21.93], [1.71, 7.12, 23.26], [2.86, 3.08, 23.29], [2.38, 0.66, 23.66], [6.28, 1.9, 23.94], [1.12, 4.76, 23.8], [4.94, 5.74, 24.21], [2.45, 3.01, 26.36], [6.18, 6.31, 26.91], [6.48, 15.91, 26.42], [7.01, 1.48, 27.07], [7.02, 4.23, 25.63], [1.12, 0.1, 25.61], [9.1, 13.8, 7.57], [3.1, 9.63, 7.58], [7.5, 15.42, 7.8], [5.84, 8.36, 6.99], [8.9, 11.46, 7.75], [5.12, 11.42, 8.73], [4.52, 13.43, 8.74], [8.36, 13.5, 9.7], [5.92, 8.38, 9.09], [2.32, 9.45, 9.74], [7.92, 11.17, 9.91], [6.67, 15.15, 9.99], [4.04, 10.0, 11.31], [2.84, 13.99, 11.32], [2.34, 11.69, 11.61], [5.66, 12.66, 11.62], [8.4, 15.67, 11.66], [5.04, 15.77, 12.62], [6.87, 9.75, 12.62], [3.54, 9.86, 13.6], [6.26, 12.85, 13.62], [2.35, 13.83, 13.64], [7.89, 15.53, 13.98], [1.88, 11.52, 13.98], [4.02, 14.36, 15.26], [5.24, 10.35, 15.26], [4.76, 8.04, 15.6], [8.08, 9.02, 15.62], [3.57, 12.01, 15.64], [7.47, 12.12, 16.62], [6.87, 14.12, 16.62], [3.54, 14.24, 17.59], [1.46, 9.2, 17.61], [4.78, 10.19, 17.64], [3.09, 11.89, 17.97], [9.11, 15.9, 17.97], [6.45, 10.71, 19.26], [5.24, 14.72, 19.26], [4.76, 12.41, 19.59], [8.08, 13.39, 19.61], [6.0, 8.36, 19.63], [2.67, 8.48, 20.61], [2.07, 10.48, 20.61], [6.04, 10.63, 21.6], [8.66, 13.58, 21.66], [4.87, 14.56, 21.66], [5.5, 8.2, 21.89], [4.25, 12.25, 21.89], [6.47, 15.01, 23.3], [7.65, 11.1, 23.24], [7.14, 8.75, 23.6], [3.55, 9.68, 23.74], [5.83, 12.64, 23.74], [7.26, 11.08, 26.38], [2.35, 13.77, 24.23], [4.29, 13.77, 26.62], [1.69, 7.7, 26.35], [4.51, 9.63, 26.85], [4.41, 11.78, 25.48], [5.84, 8.19, 25.53], [3.74, 10.94, 41.01], [8.78, 11.67, 40.05], [5.16, 11.67, 38.11], [2.97, 12.4, 37.1], [5.93, 10.22, 35.19], [3.74, 10.95, 34.19], [4.5, 9.48, 32.26], [2.29, 10.22, 31.24], [3.66, 11.0, 29.3], [8.65, 11.7, 28.4], [2.2, 13.86, 41.01], [7.24, 14.58, 40.05], [3.62, 14.59, 38.11], [8.66, 15.32, 37.1], [4.39, 13.13, 35.19], [2.2, 13.86, 34.19], [2.94, 12.39, 32.27], [7.96, 13.12, 31.3], [2.07, 13.91, 29.34], [7.13, 14.73, 28.42], [2.44, 6.57, 41.01], [7.47, 7.29, 40.05], [3.86, 7.3, 38.11], [1.67, 8.03, 37.1], [4.63, 5.84, 35.19], [2.44, 6.57, 34.19], [3.25, 5.14, 32.28], [1.06, 5.84, 31.28], [2.55, 6.54, 29.27], [7.53, 7.17, 28.35], [8.13, 9.48, 41.01], [5.93, 10.21, 40.05], [2.32, 10.21, 38.11], [7.36, 10.94, 37.1], [3.09, 8.76, 35.19], [8.13, 9.49, 34.19], [1.68, 8.03, 32.26], [6.71, 8.75, 31.25], [8.11, 9.45, 29.26], [5.86, 10.26, 28.36], [6.58, 12.4, 41.01], [4.39, 13.13, 40.05], [8.01, 13.13, 38.11], [5.82, 13.86, 37.1], [8.78, 11.67, 35.19], [6.58, 12.4, 34.19], [7.33, 10.93, 32.27], [5.12, 11.67, 31.28], [6.49, 12.47, 29.33], [4.27, 13.29, 28.44], [1.13, 2.19, 41.01], [6.17, 2.92, 40.05], [2.56, 2.92, 38.11], [7.6, 3.65, 37.1], [3.33, 1.47, 35.19], [1.13, 2.2, 34.19], [1.89, 0.75, 32.31], [6.94, 1.47, 31.31], [1.23, 2.22, 29.48], [6.3, 2.78, 28.48], [6.82, 5.11, 41.01], [4.63, 5.84, 40.05], [1.02, 5.84, 38.11], [6.05, 6.57, 37.1], [1.79, 4.38, 35.19], [6.82, 5.11, 34.19], [7.62, 3.67, 32.29], [5.43, 4.37, 31.29], [6.93, 5.0, 29.38], [4.82, 5.79, 28.37], [5.28, 8.02, 41.01], [3.09, 8.75, 40.05], [6.71, 8.76, 38.11], [4.51, 9.48, 37.1], [7.47, 7.3, 35.19], [5.28, 8.03, 34.19], [6.08, 6.58, 32.26], [3.88, 7.3, 31.26], [5.3, 8.02, 29.32], [3.13, 8.79, 28.24], [5.52, 0.73, 41.01], [3.33, 1.46, 40.05], [6.94, 1.46, 38.11], [4.75, 2.19, 37.1], [0.48, 0.01, 35.19], [5.52, 0.74, 34.19], [8.62, 15.3, 32.3], [4.06, 0.01, 31.35], [5.38, 0.77, 29.47], [3.3, 1.47, 28.28], [3.98, 3.65, 41.01], [1.79, 4.38, 40.05], [5.4, 4.38, 38.11], [3.21, 5.11, 37.1], [6.17, 2.93, 35.19], [3.98, 3.66, 34.19], [4.76, 2.2, 32.3], [2.6, 2.95, 31.32], [4.09, 3.61, 29.31], [1.9, 4.29, 28.44], [5.04, 15.31, 41.01], [0.48, 0.0, 40.05], [4.1, 0.01, 38.11], [1.91, 0.74, 37.1], [7.24, 14.59, 35.19], [5.04, 15.32, 34.19], [5.77, 13.84, 32.29], [3.57, 14.6, 31.32], [4.97, 15.42, 29.42], [0.37, 0.14, 28.62]], "relaxed_positions_A": [[4.3, 5.78, 7.57], [5.53, 1.61, 7.58], [2.69, 7.4, 7.8], [1.04, 0.34, 6.99], [4.1, 3.44, 7.75], [7.55, 3.4, 8.73], [6.94, 5.41, 8.74], [3.56, 5.48, 9.7], [1.12, 0.36, 9.09], [4.75, 1.43, 9.74], [3.12, 3.15, 9.91], [1.87, 7.13, 9.99], [6.47, 1.98, 11.31], [5.27, 5.97, 11.32], [4.77, 3.67, 11.61], [0.86, 4.64, 11.62], [3.6, 7.65, 11.66], [7.47, 7.75, 12.62], [2.07, 1.73, 12.62], [5.97, 1.84, 13.6], [1.46, 4.83, 13.62], [4.78, 5.81, 13.64], [3.09, 7.51, 13.98], [4.31, 3.5, 13.98], [6.45, 6.34, 15.26], [0.44, 2.33, 15.26], [7.19, 0.02, 15.6], [3.28, 1.0, 15.62], [6.0, 3.99, 15.64], [2.67, 4.1, 16.62], [2.07, 6.1, 16.62], [5.97, 6.22, 17.59], [3.89, 1.19, 17.61], [7.21, 2.17, 17.64], [5.52, 3.87, 17.97], [4.31, 7.88, 17.97], [1.65, 2.69, 19.26], [7.67, 6.7, 19.26], [7.19, 4.39, 19.59], [3.28, 5.38, 19.61], [1.2, 0.34, 19.63], [5.1, 0.46, 20.61], [4.5, 2.46, 20.61], [1.29, 2.62, 21.63], [3.91, 5.55, 21.64], [7.33, 6.56, 21.64], [0.71, 0.22, 21.94], [6.73, 4.25, 21.95], [1.7, 7.11, 23.28], [2.87, 3.08, 23.31], [2.37, 0.68, 23.66], [6.2, 1.88, 23.91], [1.15, 4.74, 23.78], [4.97, 5.77, 24.16], [2.47, 3.01, 26.36], [6.16, 6.3, 26.95], [6.46, 15.95, 26.41], [6.96, 1.56, 27.09], [7.01, 4.25, 25.63], [1.07, 0.18, 25.61], [9.1, 13.8, 7.57], [3.1, 9.63, 7.58], [7.5, 15.42, 7.8], [5.84, 8.36, 6.99], [8.9, 11.46, 7.75], [5.12, 11.42, 8.73], [4.52, 13.43, 8.74], [8.36, 13.5, 9.7], [5.92, 8.38, 9.09], [2.32, 9.45, 9.74], [7.92, 11.17, 9.91], [6.67, 15.15, 9.99], [4.04, 10.0, 11.31], [2.84, 13.99, 11.32], [2.34, 11.69, 11.61], [5.66, 12.66, 11.62], [8.4, 15.67, 11.66], [5.04, 15.77, 12.62], [6.87, 9.75, 12.62], [3.54, 9.86, 13.6], [6.26, 12.85, 13.62], [2.35, 13.83, 13.64], [7.89, 15.53, 13.98], [1.88, 11.52, 13.98], [4.02, 14.36, 15.26], [5.24, 10.35, 15.26], [4.76, 8.04, 15.6], [8.08, 9.02, 15.62], [3.57, 12.01, 15.64], [7.47, 12.12, 16.62], [6.87, 14.12, 16.62], [3.54, 14.24, 17.59], [1.46, 9.2, 17.61], [4.78, 10.19, 17.64], [3.09, 11.89, 17.97], [9.11, 15.9, 17.97], [6.45, 10.71, 19.26], [5.24, 14.72, 19.26], [4.76, 12.41, 19.59], [8.08, 13.39, 19.61], [6.0, 8.36, 19.63], [2.67, 8.48, 20.61], [2.07, 10.48, 20.61], [6.05, 10.63, 21.61], [8.68, 13.58, 21.67], [4.88, 14.57, 21.67], [5.52, 8.22, 21.92], [4.27, 12.25, 21.91], [6.46, 15.0, 23.33], [7.66, 11.1, 23.27], [7.16, 8.75, 23.61], [3.54, 9.7, 23.73], [5.86, 12.67, 23.72], [7.23, 11.06, 26.38], [2.38, 13.77, 24.21], [4.32, 13.8, 26.65], [1.7, 7.53, 26.36], [4.48, 9.63, 26.87], [4.41, 11.8, 25.52], [5.86, 8.22, 25.61], [3.71, 10.94, 41.1], [8.75, 11.67, 40.14], [5.14, 11.67, 38.2], [2.95, 12.4, 37.19], [5.91, 10.22, 35.27], [3.71, 10.94, 34.28], [4.47, 9.49, 32.34], [2.26, 10.22, 31.31], [3.62, 11.0, 29.36], [8.64, 11.74, 28.43], [2.17, 13.85, 41.1], [7.21, 14.58, 40.14], [3.6, 14.59, 38.2], [8.64, 15.32, 37.19], [4.37, 13.13, 35.27], [2.17, 13.86, 34.28], [2.91, 12.39, 32.36], [7.93, 13.13, 31.37], [2.05, 13.92, 29.45], [7.14, 14.7, 28.4], [2.41, 6.56, 41.1], [7.45, 7.29, 40.14], [3.84, 7.3, 38.2], [1.64, 8.03, 37.19], [4.6, 5.84, 35.27], [2.41, 6.57, 34.28], [3.23, 5.13, 32.36], [1.04, 5.84, 31.36], [2.52, 6.54, 29.35], [7.5, 7.18, 28.39], [8.1, 9.48, 41.1], [5.91, 10.21, 40.14], [2.29, 10.21, 38.2], [7.33, 10.94, 37.19], [3.06, 8.76, 35.27], [8.1, 9.49, 34.28], [1.66, 8.03, 32.34], [6.69, 8.76, 31.31], [8.1, 9.46, 29.33], [5.83, 10.25, 28.4], [6.56, 12.4, 41.1], [4.37, 13.13, 40.14], [7.98, 13.13, 38.2], [5.79, 13.86, 37.19], [8.75, 11.67, 35.27], [6.56, 12.4, 34.28], [7.3, 10.93, 32.35], [5.09, 11.67, 31.33], [6.46, 12.48, 29.4], [4.21, 13.28, 28.46], [1.11, 2.19, 41.1], [6.15, 2.92, 40.14], [2.53, 2.92, 38.2], [7.57, 3.65, 37.19], [3.3, 1.47, 35.27], [1.11, 2.2, 34.28], [1.87, 0.75, 32.4], [6.92, 1.46, 31.39], [1.22, 2.2, 29.55], [6.31, 2.79, 28.5], [6.8, 5.11, 41.1], [4.6, 5.84, 40.14], [0.99, 5.84, 38.2], [6.03, 6.57, 37.19], [1.76, 4.38, 35.27], [6.8, 5.11, 34.28], [7.6, 3.66, 32.38], [5.41, 4.37, 31.35], [6.92, 5.01, 29.46], [4.79, 5.79, 28.41], [5.26, 8.02, 41.1], [3.06, 8.75, 40.14], [6.68, 8.75, 38.2], [4.49, 9.48, 37.19], [7.45, 7.3, 35.27], [5.25, 8.03, 34.28], [6.06, 6.58, 32.35], [3.87, 7.3, 31.32], [5.28, 8.03, 29.38], [3.12, 8.77, 28.28], [5.49, 0.73, 41.1], [3.3, 1.46, 40.14], [6.92, 1.46, 38.2], [4.72, 2.19, 37.19], [0.46, 0.01, 35.27], [5.49, 0.74, 34.28], [8.6, 15.31, 32.39], [4.04, 0.01, 31.41], [5.37, 0.75, 29.51], [3.26, 1.44, 28.26], [3.95, 3.65, 41.1], [1.76, 4.38, 40.14], [5.38, 4.38, 38.2], [3.18, 5.11, 37.19], [6.14, 2.93, 35.27], [3.95, 3.65, 34.28], [4.74, 2.2, 32.39], [2.58, 2.94, 31.39], [4.06, 3.61, 29.36], [1.85, 4.29, 28.47], [5.02, 15.31, 41.1], [0.46, 0.0, 40.14], [4.07, 0.01, 38.2], [1.88, 0.74, 37.19], [7.21, 14.59, 35.27], [5.02, 15.32, 34.28], [5.74, 13.84, 32.37], [3.55, 14.61, 31.4], [4.95, 15.39, 29.47], [0.36, 0.11, 28.63]], "largest_force_eV_per_A": 0.043}, "notes_on_the_results": {"warnings": ["The joined cell has rearranged, moving an atom of S in LaOS by 4.7 Å, and another search could end elsewhere.", "The crystals have begun to react or mix, and the values include that. These atoms have lost at least half of their shortest bonds to their own crystal, and are bonded to the other: 4 S of LaOS (from S to Nb).", "Alone, the slab of NbP has rearranged, moving an atom of Nb by 2.0 Å. Its bare levels are that slab's, and the work is measured against it.", "The new slab is one more start, and not a search of the face's reconstructions, and the second joined cell is one more placing. A lower joined cell would have a higher work, and could have another line-up and dipole. The comparison with measurements had each search's own bare slabs and joined cell, so it doesn't test a work that is found this way."]}, "run_times": ["structure search with the learned potential PET-MAD and D3 (230 atoms): 438 s on 16 vCPUs (Intel Xeon).", "r²SCAN+rVV10 potentials and edges of a bulk crystal in our DFT code (12 atoms): 8 s on 16 vCPUs (AMD EPYC).", "HSE06 band edges of a bulk crystal in our DFT code (12 atoms): 12 s on 16 vCPUs (AMD EPYC).", "r²SCAN+rVV10 relaxation of a slab in our DFT code, 3 runs (110 to 230 atoms): 72 to 911 s each on 16 vCPUs (AMD EPYC).", "r²SCAN+rVV10 single point of a slab in our DFT code (230 atoms): 252 s on 60 vCPUs (AMD EPYC).", "r²SCAN+rVV10 single point of a slab in our DFT code, 2 runs (110 to 120 atoms): 93 to 96 s each on 16 vCPUs (AMD EPYC).", "r²SCAN+rVV10 single point of a slab in our DFT code, 2 runs (230 atoms): 262 to 552 s each on 32 vCPUs (AMD EPYC).", "r²SCAN+rVV10 single point of a slab in our DFT code, 3 runs (110 to 120 atoms): 109 to 258 s each on 16 vCPUs (AMD EPYC, Intel Xeon).", "potentials and band edges of a bulk crystal in our DFT code, in r²SCAN+rVV10 (12 atoms): 16 s on 16 vCPUs (Intel Xeon).", "r²SCAN+rVV10 relaxation of a slab in our DFT code (110 atoms): 209 s on 16 vCPUs (AMD EPYC).", "search of a film's placings with the learned potential PET-MAD and D3 (230 atoms): 66 s on 16 vCPUs (Intel Xeon).", "r²SCAN+rVV10 relaxation of a slab in our DFT code (230 atoms): 356 s on 32 vCPUs (AMD EPYC).", "HSE06 band edges of LaOS, at listed points and over the zone, in our DFT code (12 atoms): 28 s on 16 vCPUs (Intel Xeon)."]}